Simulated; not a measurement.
{"series": "Adsorption of compounds of Al on Si₀.₅Ge₀.₅(100), with OH on each dimer's Si and H on its Ge, on alternate sides of the row, beyond DFT", "what_changes": "the ligands", "about": "These values are gathered from the members' own records, and the series may have further members that aren't given here. A pair of members is compared in the methods that have both. The methods disagree on it if two put it in opposite orders, each by more than any stated margin, and it's otherwise too close to tell if one is within that margin. Signs are counted likewise. A percentage is null where the mean size is within the margin. Agreement between methods doesn't show that they're right.", "quantities": [{"quantity": "adsorption energy, in eV", "methods_and_checks": ["Plane-wave PAW DFT, with one adsorbate in a periodic slab's cell. A learned potential proposed the poses, r²SCAN+rVV10 relaxed the best, and the other functionals took its lowest structure, which they relaxed again on metals and left as it was elsewhere, so another form may be lower in them. Each value is for the lowest structure found in which the adsorbate stays whole, counted from the clean slab and the free adsorbate, and is negative for binding. A member that reacted in every start, or in effect in its lowest structure, is missing. Reactions weren't searched for and no barrier was calculated, so a member with no remark on a lower product may be only metastable too. Members can also differ in their cell, as each one's coverage shows, and unlike surfaces in their slab's thickness and in how fully they're ended. The methods beyond DFT are single points on r²SCAN+rVV10's structures. The RPA takes the whole slab and PBEsol's orbitals, and rSE adds renormalised single excitations. A CCSD(T)-corrected value is RPA+rSE's on the slab, or failing that r²SCAN+rVV10's, plus CCSD(T)'s difference from it on a capped cluster."], "members": [{"member": "AlCl3", "note": "0.8 per nm²; Al bonded to the surface's O at 1.85 Å, hydrogen-bonded; counted from the monomer, though its vapour can be largely dimers; in r²SCAN+rVV10 its class is unchecked against measurements; in RPA+rSE its class is unchecked against measurements", "RPA+rSE": -1.87, "RPA": -1.75, "r²SCAN+rVV10": -1.89, "rev-vdW-DF2": -1.71, "RPBE-D3": -1.62, "HSE06-D3": -1.99, "ωB97M-V": -1.96}, {"member": "AlMe2Cl", "note": "0.8 per nm²; Al bonded to the surface's O at 1.92 Å, hydrogen-bonded; counted from the monomer, though its vapour can be largely dimers; in r²SCAN+rVV10 its class is unchecked against measurements; in RPA+rSE its class is unchecked against measurements", "RPA+rSE": -1.58, "RPA": -1.42, "r²SCAN+rVV10": -1.6, "rev-vdW-DF2": -1.43, "RPBE-D3": -1.35, "HSE06-D3": -1.65, "ωB97M-V": -1.64}, {"member": "AlMe3", "note": "0.8 per nm²; Al bonded to the surface's O at 1.97 Å; counted from the monomer, though its vapour can be largely dimers; the search also met a lower product of a reaction, at -1.72 eV in r²SCAN+rVV10; in r²SCAN+rVV10 its class is unchecked against measurements; in RPA+rSE its class is unchecked against measurements", "RPA+rSE": -1.39, "RPA": -1.21, "r²SCAN+rVV10": -1.42, "rev-vdW-DF2": -1.24, "RPBE-D3": -1.17, "HSE06-D3": -1.44, "ωB97M-V": -1.44}], "agreement": {"margin": 0.05, "all methods": {"on_each_member's_sign": {"agree": 3, "disagree": 0}, "on_each_pair's_order": {"agree": 3, "disagree": 0}}, "RPA against RPA+rSE": {"on_each_member's_sign": {"agree": 3, "disagree": 0}, "on_each_pair's_order": {"agree": 3, "disagree": 0}, "mean_difference": 0.153, "mean_absolute_difference_as_percent_of_the_mean_size": 9.5, "mean_absolute_difference_in_changes_between_members_as_percent_of_their_mean_size": 12.5}, "r²SCAN+rVV10 against RPA+rSE": {"on_each_member's_sign": {"agree": 3, "disagree": 0}, "on_each_pair's_order": {"agree": 3, "disagree": 0}, "mean_difference": -0.0233, "mean_absolute_difference_as_percent_of_the_mean_size": 1.4, "mean_absolute_difference_in_changes_between_members_as_percent_of_their_mean_size": 2.1}, "rev-vdW-DF2 against RPA+rSE": {"on_each_member's_sign": {"agree": 3, "disagree": 0}, "on_each_pair's_order": {"agree": 3, "disagree": 0}, "mean_difference": 0.153, "mean_absolute_difference_as_percent_of_the_mean_size": 9.5, "mean_absolute_difference_in_changes_between_members_as_percent_of_their_mean_size": 2.1}, "RPBE-D3 against RPA+rSE": {"on_each_member's_sign": {"agree": 3, "disagree": 0}, "on_each_pair's_order": {"agree": 3, "disagree": 0}, "mean_difference": 0.233, "mean_absolute_difference_as_percent_of_the_mean_size": 14.5, "mean_absolute_difference_in_changes_between_members_as_percent_of_their_mean_size": 6.3}, "HSE06-D3 against RPA+rSE": {"on_each_member's_sign": {"agree": 3, "disagree": 0}, "on_each_pair's_order": {"agree": 3, "disagree": 0}, "mean_difference": -0.08, "mean_absolute_difference_as_percent_of_the_mean_size": 5.0, "mean_absolute_difference_in_changes_between_members_as_percent_of_their_mean_size": 14.6}, "ωB97M-V against RPA+rSE": {"on_each_member's_sign": {"agree": 3, "disagree": 0}, "on_each_pair's_order": {"agree": 3, "disagree": 0}, "mean_difference": -0.0667, "mean_absolute_difference_as_percent_of_the_mean_size": 4.1, "mean_absolute_difference_in_changes_between_members_as_percent_of_their_mean_size": 8.3}}}]}